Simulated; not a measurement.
{"property": "energy of a planar fault in a random alloy", "host": "Ru", "host_structure": "hcp", "alloy": "Ru(1−x)Ta(x) at x = 0.167", "fault": "midpoint of the slip by 1/3[1 -1 0 0] on (0 0 0 1)", "series": ["The midpoint of the slip by 1/3[1 -1 0 0] on (0 0 0 1) in hcp Ru(1−x)Ta(x)"], "definition": "The energy is the excess over the same cell before it slips, for each unit of area. The midpoint lies at or near the top of the slip's barrier. It's the mean over six planes, each slipped in turn, with no atoms changing places, and so with no segregation. The alloy is taken as random, in the host's structure, and needn't be stable so.", "method": "r²SCAN, with plane waves and PAW, in a leaning periodic cell of 72 atoms with no vacuum, and one fault in its 13 Å. The cell is a special quasirandom one of our own making, with as many guests in each plane, annealed so that their pairs, and the changes in those on slipping, are near a random alloy's. Its volume and c/a and atoms were relaxed. After each slip the atoms and the cell's height relaxed again, with each atomic plane's centre held sideways. The plane waves faded out smoothly about a cutoff of 450 eV, with Gaussian smearing of 0.2 eV, and energies are taken to zero width. It was relaxed on 3×3×2 k-points, and its energy is on 6×6×4. The DFT code's search for lower electronic states ran on each final structure, on the coarser mesh, and included magnetic ones. PBEsol and RPBE repeated every slip as single points on r²SCAN's structures, at 360 and 360 eV. The structures were scaled by 0.996 for PBEsol and 1.011 for RPBE, which brings the pure host to that functional's own volume. There is no spin–orbit coupling, and no vibration or temperature. r²SCAN took 3 such cells, from different seeds, and the energy is their mean. The other methods took the first alone, and add r²SCAN's change from that to the mean. The details below are the first's.", "known_errors": "The energy of slip hasn't been checked against measurements. Denser k-meshes moved three metallic alloys' energies by about 2 mJ/m² or less, which is up to a third of a small one. Six pure metals in this short cell were within 3 mJ/m² of their own records, which is 16% for Ag. Dilute cells from different seeds can be alike, and then understate the error. ", "fault_energy_mJ_per_m2": {"r2SCAN": 645, "PBEsol": 675, "RPBE": 585}, "agreement": "The methods agree on the sign. They span 90, or 14% of their mean size.", "by_cell_r2SCAN_mJ_per_m2": [639, 633, 661], "by_slip_mJ_per_m2": {"r2SCAN": [685, 650, 620, 619, 649, 610], "PBEsol": [715, 675, 651, 646, 687, 644], "RPBE": [619, 588, 564, 561, 589, 554]}, "standard_deviation_of_single_slips_r2SCAN_mJ_per_m2": 27.8, "at_the_fault_r2SCAN": {"on_the_coarser_mesh_mJ_per_m2": 656, "expansion_along_the_normal_ang": 0.08, "bonds_across_a_plane": {"Ru–Ru": {"count": 17.7, "mean_ang": 2.722}, "Ru–Ta": {"count": 8.2, "mean_ang": 2.729}, "Ta–Ta": {"count": 0.8, "mean_ang": 2.911}}}, "before_the_slip_r2SCAN": {"a_ang": 2.743, "c_ang": 4.37, "a_over_the_host's": 1.0142, "bonds_in_the_cell": {"Ru–Ru": {"count": 300.0, "mean_ang": 2.712}, "Ru–Ta": {"count": 120.0, "mean_ang": 2.729}, "Ta–Ta": {"count": 12.0, "mean_ang": 2.911}}, "mean_bader_charges_e": {"Ta": 1.26, "Ru": -0.25}, "cell_ang": [[8.228, -4.751, 0.0], [0.0, 9.501, 0.0], [0.0, 0.0, 13.11]], "atoms_ang": ["Ta 1.408 0.817 1.035", "Ru 2.693 3.187 1.034", "Ru 4.128 0.800 1.176", "Ru 5.425 3.154 1.069", "Ru 6.867 0.755 1.102", "Ta -0.083 7.840 1.092", "Ru 1.398 5.518 1.108", "Ru 2.736 -1.631 1.165", "Ru 4.107 5.591 1.012", "Ru 5.467 -1.589 1.085", "Ru 6.834 -3.968 1.055", "Ru -0.024 3.195 1.126", "Ru 2.759 1.547 3.353", "Ta 4.018 3.916 3.121", "Ru 5.490 1.563 3.241", "Ru 6.849 3.916 3.318", "Ru 0.020 6.338 3.305", "Ru 1.376 -0.803 3.317", "Ru 2.751 6.323 3.285", "Ru 4.076 -0.813 3.237", "Ta 5.598 -3.106 3.224", "Ru 6.874 -0.778 3.305", "Ru 0.034 1.607 3.283", "Ru 1.298 3.948 3.260", "Ru 1.334 0.795 5.405", "Ru 2.739 3.190 5.432", "Ru 4.110 0.767 5.406", "Ta 5.519 3.136 5.487", "Ru 6.872 0.792 5.468", "Ru 0.015 7.883 5.429", "Ru 1.334 5.501 5.442", "Ru 2.739 -1.553 5.496", "Ta 4.049 5.628 5.585", "Ru 5.488 -1.556 5.468", "Ru 6.878 -3.947 5.506", "Ru 0.012 3.148 5.469", "Ta 2.758 1.585 7.537", "Ru 4.122 3.959 7.719", "Ta 5.630 1.532 7.827", "Ru 6.897 3.978 7.654", "Ru 0.054 6.335 7.635", "Ru 1.350 -0.789 7.599", "Ru 2.742 6.308 7.638", "Ru 4.141 -0.832 7.584", "Ru 5.511 -3.167 7.683", "Ru 6.886 -0.843 7.630", "Ru 0.023 1.594 7.645", "Ru 1.353 3.957 7.629", "Ta 1.301 0.846 9.990", "Ru 2.734 3.194 9.860", "Ru 4.094 0.771 9.854", "Ru 5.469 3.229 9.845", "Ru 6.927 0.738 9.853", "Ru -0.053 7.879 9.827", "Ru 1.360 5.499 9.840", "Ta 2.730 -1.656 9.687", "Ru 4.143 5.560 9.842", "Ru 5.497 -1.573 9.811", "Ru 6.831 -3.947 9.838", "Ru -0.015 3.195 9.813", "Ru 2.777 1.659 12.016", "Ru 4.084 3.993 12.028", "Ta 5.587 1.675 12.004", "Ru 6.874 4.022 11.946", "Ru 0.059 6.320 12.003", "Ru 1.341 -0.828 12.001", "Ru 2.728 6.343 12.015", "Ta 4.059 -0.773 12.123", "Ru 5.496 -3.175 12.009", "Ru 6.873 -0.800 12.022", "Ru -0.046 1.664 12.044", "Ru 1.341 3.957 12.004"]}, "run_times": ["r²SCAN relaxation of the perfect crystal, in the DFT code (2 atoms): 19 s on 8 vCPUs (AMD EPYC).", "r²SCAN relaxation and single point of the perfect alloy, in the DFT code, 3 runs (72 atoms): 961 to 975 s each on 16 vCPUs (AMD EPYC).", "r²SCAN relaxation and single point of the alloy, slipped on one plane, in the DFT code, 18 runs (72 atoms): 759 to 1,145 s each on 16 vCPUs (AMD EPYC).", "PBEsol search for the perfect crystal's volume, in the DFT code (2 atoms): 7 s on 8 vCPUs (AMD EPYC).", "PBEsol single points on r²SCAN's structures, in the DFT code, 7 runs (72 atoms): 221 to 263 s each on 16 vCPUs (AMD EPYC).", "RPBE search for the perfect crystal's volume, in the DFT code (2 atoms): 9 s on 8 vCPUs (AMD EPYC).", "RPBE single points on r²SCAN's structures, in the DFT code, 7 runs (72 atoms): 235 to 397 s each on 16 vCPUs (AMD EPYC)."]}